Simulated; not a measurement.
{"property": "nucleation of a metal on a surface: a small cluster, flat against heaped", "metal": "Ir", "atoms": 3, "substrate": "Cu(100)", "series": ["Ir clusters on Cu(100), by the number of atoms", "Clusters of 3 atoms on Cu(100), by the metal", "Clusters of 3 Ir atoms, by the substrate"], "slab": "The slab was cut from the bulk crystal, and its lowest 32 atoms are held. Its cell has 80 atoms.", "method": "Plane-wave PAW DFT, with a dipole correction, a 3×3 k-mesh and 0.15 eV of Gaussian smearing, from which the energies are extrapolated to none. r²SCAN+rVV10 (cutoff 570 eV) chose the structures. RPBE (420 eV) and PBEsol (420 eV) relaxed those again wherever they give a value, with no wider search. Each of these has its own lattice constant. In the DFT code each final energy had a search for lower electronic states with collinear spins, which doesn't try every magnetic order. There is no spin–orbit, zero-point or thermal term, and no vibrations were calculated. The free atom is in each method's lowest state, which needn't be the real atom's.", "search": "The learned potentials PET-MAD-S v1.6.0 and PET-OMat-S v1.0.0 (with D3) relaxed 200 random, grown and altered starts, and any that split or came within 4.3 Å of its periodic image was dropped. r²SCAN+rVV10 at 450 eV on a 2×2 k-mesh shifted off Γ began to relax 6 of their low structures, and went on with 4, of which 3 had the full settings. A potential also chose some of the relaxations' steps, but every structure here ends on DFT's own forces (at most 0.06 eV/Å, or 0.08 in the other relaxed methods).", "definitions": "A cluster is heaped if an atom sits on top of others, or stands over 1.2 Å above one and clearly further from the slab, so an upright one counts. Any other is called flat, and can be tilted, puckered or even three-dimensional. Either may be a saddle. One under which a bond of the slab has parted counts apart, as reacted. Reactions, alloying and defects weren't searched for. But for their difference, the energies are of the lower of flat and heaped, and a positive binding is a gain.", "known_errors": "This method missed our own marks against measurements. In r²SCAN+rVV10, dimers' binding on metals had a median error of 47% (0.09 eV; always guessing the measured median gives 34%), too strong in 6 of 14, with the right sign in 10 of 11 changes over 0.1 eV. Lone atoms' binding, nearly all on metals, had a median error of 26% (0.53 eV; always guessing the measured median gives 15%), too strong in 21 of 26, with the right sign in 48 of 62 changes over 0.1 eV. Whether the flat cluster of six is the lower gave the observed wetting in 50 of 59 pairs, and wrongly said 'wets' in 9 and 'does not wet' in 0, while guessing that metals alone are wetted gets 50. No nitride, silica or passivated face was among these. A search of twice the effort from another seed, on 25 random pairs of this sort, ended over 0.1 eV lower for 8 of 129 structures and as much higher for 1 (by at most 1.2 eV, or 11% of that one's binding against free atoms). It found 6 forms that the first hadn't, and missed 3. With a denser mesh (and a metal one layer thicker) or a wider sheet, the binding per atom of 12 clusters of four against free atoms moved by at most 0.09 eV (2%). Heaped less flat moved by at most 0.11 eV (10% of its mean size), but for one case whose new search missed the lowest heap, by 2.0 eV.", "doubts": ["Some of these results are doubtful; see the notes after them."], "energies_eV": {"heaped less flat, for the whole cluster (positive if flat is lower)": {"r²SCAN+rVV10": 1.91, "RPBE": 1.42, "PBEsol": 1.83}, "binding per atom, against lone adatoms": {"r²SCAN+rVV10": 0.89, "RPBE": 0.76, "PBEsol": 0.87}, "binding of the last atom, against a lone adatom": {"r²SCAN+rVV10": 1.57, "RPBE": 1.39, "PBEsol": 1.57}, "energy per atom over the bulk metal": {"r²SCAN+rVV10": 1.66, "RPBE": 1.47, "PBEsol": 1.76}, "binding per atom, against free atoms": {"r²SCAN+rVV10": 5.92, "RPBE": 5.06, "PBEsol": 6.62}}, "agreement_on_the_sign": {"heaped less flat, for the whole cluster (positive if flat is lower)": "all 3 methods agree", "binding per atom, against lone adatoms": "all 3 methods agree"}, "reacted_over_the_lowest_intact_in_r²SCAN+rVV10_eV": -0.28, "structures_in_r²SCAN+rVV10": {"surface_cell_ang": [[10.07, 0.0], [0.0, 10.07]], "flat": {"shape": "a line", "raised_atoms": 0, "distances_between_neighbours_ang": [2.41, 2.42], "each_atom's_nearest_in_the_slab_ang": ["Cu 2.45, Cu 2.46, Cu 2.46, Cu 2.46", "Cu 2.49, Cu 2.49, Cu 2.49, Cu 2.49", "Cu 2.49, Cu 2.49, Cu 2.49, Cu 2.49"], "heights_over_the_clean_slab's_highest_atom_but_H_ang": [1.55, 1.73, 1.73], "largest_move_of_a_slab_atom_but_H_ang": 0.18, "bader_charge_e": -1.06, "atoms'_Hirshfeld_moments_muB": [0.5, 0.8, 0.8], "moment_of_the_cell_muB": 2.4, "work_function_eV": 4.86, "binding_within_the_cluster_lifted_off_and_frozen_eV": 7.04, "binding_of_that_frozen_cluster_to_the_slab_eV": 10.7, "distance_to_its_periodic_image_ang": 5.3, "atoms_from_its_middle_ang": ["Ir 0.00 0.00 -0.12", "Ir 2.41 0.00 0.06", "Ir -2.41 0.00 0.06"], "nearest_slab_atoms_ang": ["Cu -1.29 -1.43 -1.64", "Cu 1.29 -1.43 -1.64", "Cu -1.29 1.43 -1.64", "Cu 1.29 1.43 -1.64", "Cu 3.79 1.29 -1.57", "Cu 3.79 -1.29 -1.57", "Cu -3.79 1.29 -1.57", "Cu -3.79 -1.29 -1.57", "Cu 0.00 0.00 -3.35"]}, "heaped": {"shape": "planar", "raised_atoms": 1, "distances_between_neighbours_ang": [2.35, 2.35, 2.56], "each_atom's_nearest_in_the_slab_ang": ["Cu 2.42, Cu 2.42, Cu 2.48, Cu 2.48", "Cu 2.42, Cu 2.42, Cu 2.48, Cu 2.48", "Cu 3.81"], "heights_over_the_clean_slab's_highest_atom_but_H_ang": [1.59, 1.59, 3.57], "largest_move_of_a_slab_atom_but_H_ang": 0.19, "bader_charge_e": -0.66, "atoms'_Hirshfeld_moments_muB": [0.2, 0.2, 1.2], "moment_of_the_cell_muB": 1.9, "work_function_eV": 4.69, "binding_within_the_cluster_lifted_off_and_frozen_eV": 7.77, "binding_of_that_frozen_cluster_to_the_slab_eV": 8.07, "distance_to_its_periodic_image_ang": 7.5, "atoms_from_its_middle_ang": ["Ir 1.28 0.00 -0.66", "Ir -1.28 0.00 -0.66", "Ir 0.00 0.00 1.32"], "nearest_slab_atoms_ang": ["Cu 2.60 -1.34 -2.18", "Cu 2.60 1.34 -2.18", "Cu -2.60 -1.34 -2.18", "Cu -2.60 1.34 -2.18", "Cu 0.00 -1.44 -2.21", "Cu 0.00 1.44 -2.21", "Cu 1.26 0.00 -3.89", "Cu -1.26 0.00 -3.89"]}, "reacted": {"shape": "planar", "distances_between_neighbours_ang": [2.45, 2.49, 2.52], "each_atom's_nearest_in_the_slab_ang": ["Cu 2.47, Cu 2.49, Cu 2.50, Cu 2.55, Cu 2.57, Cu 2.58", "Cu 2.49, Cu 2.52, Cu 2.53, Cu 2.54", "Cu 2.46, Cu 2.47, Cu 2.54"], "heights_over_the_clean_slab's_highest_atom_but_H_ang": [0.08, 1.76, 1.74], "slab_bonds_parted": {"Cu–Cu": 21}, "largest_move_of_a_slab_atom_but_H_ang": 2.55, "bader_charge_e": -1.03, "atoms'_Hirshfeld_moments_muB": [0.1, 0.4, 0.6], "moment_of_the_cell_muB": 1.0, "work_function_eV": 4.68, "distance_to_its_periodic_image_ang": 7.6, "atoms_from_its_middle_ang": ["Ir -0.94 0.05 -1.11", "Ir 0.42 -1.25 0.57", "Ir 0.52 1.20 0.55"], "nearest_slab_atoms_ang": ["Cu 1.78 2.54 -1.09", "Cu -3.40 -0.07 -1.15", "Cu 1.82 -0.03 -1.16", "Cu 1.72 -2.59 -1.08", "Cu -2.09 -1.43 0.53", "Cu -2.10 1.25 -2.98", "Cu -0.85 -2.62 -1.16", "Cu -0.81 2.60 -1.10", "Cu 0.44 1.25 -2.92", "Cu -2.11 -1.31 -2.96", "Cu 0.42 -1.27 -2.91", "Cu -3.30 2.45 -1.19"]}}, "lone_adatom": {"binding_against_the_free_atom_eV": {"r²SCAN+rVV10": 5.02, "RPBE": 4.3, "PBEsol": 5.74}, "in_r²SCAN+rVV10": {"each_atom's_nearest_in_the_slab_ang": ["Cu 2.39, Cu 2.39, Cu 2.39, Cu 2.39"], "heights_over_the_clean_slab's_highest_atom_but_H_ang": [1.55], "largest_move_of_a_slab_atom_but_H_ang": 0.12, "bader_charge_e": -0.51, "atoms'_Hirshfeld_moments_muB": [0.6], "moment_of_the_cell_muB": 0.6, "work_function_eV": 4.59}}, "free_atom's_unpaired_electrons": {"r²SCAN+rVV10": 3.0, "RPBE": 3.0, "PBEsol": 3.0}, "bulk_metal_cohesive_energy_eV": {"r²SCAN+rVV10": 7.58, "RPBE": 6.53, "PBEsol": 8.38}, "clean_slab_in_r²SCAN+rVV10": {"work_function_eV": 4.6}, "other_runs": "Those of the lone adatom, the clean slab and the other references are in this pair's record of two atoms, and each smaller cluster's in its own.", "notes_on_the_results": {"doubts": ["With 3 Ir a reacted structure lies lower in r²SCAN+rVV10, so the intact ones that the energies use are only metastable."]}, "run_times": ["search for a cluster's structures on the learned potential PET-MAD-S v1.6.0 (83 atoms): 456 s on 8 vCPUs (AMD EPYC).", "search for a cluster's structures on the learned potential PET-OMat-S v1.0.0 (83 atoms): 368 s on 8 vCPUs (AMD EPYC).", "r²SCAN+rVV10 points of a first look at a cluster (first steps chosen on PET-MAD-S v1.6.0, corrected to them), in the DFT code, 4 runs (83 atoms): 299 to 684 s each on 8 vCPUs (AMD EPYC, Intel Xeon).", "r²SCAN+rVV10 points of a first look at a cluster (first steps chosen on PET-OMat-S v1.0.0, corrected to them), in the DFT code, 2 runs (83 atoms): 284 to 481 s each on 8 vCPUs (AMD EPYC, Intel Xeon).", "r²SCAN+rVV10 points that relax a cluster (first steps chosen on PET-MAD-S v1.6.0, corrected to them), in the DFT code (83 atoms): 504 s on 8 vCPUs (AMD EPYC).", "r²SCAN+rVV10 points that relax a cluster, with the search for lower states (first steps chosen on PET-MAD-S v1.6.0, corrected to them), in the DFT code, 2 runs (83 atoms): 1,473 to 1,603 s each on 16 vCPUs (AMD EPYC, Intel Xeon).", "r²SCAN+rVV10 points that relax a cluster, with the search for lower states (first steps chosen on PET-OMat-S v1.0.0, corrected to them), in the DFT code (83 atoms): 1,201 s on 16 vCPUs (AMD EPYC).", "RPBE points that relax a cluster, with the search for lower states (first steps chosen on PET-MAD-S v1.6.0, corrected to them), in the DFT code, 2 runs (83 atoms): 344 to 670 s each on 16 vCPUs (AMD EPYC, Intel Xeon).", "PBEsol points that relax a cluster, with the search for lower states (first steps chosen on PET-MAD-S v1.6.0, corrected to them), in the DFT code, 2 runs (83 atoms): 502 to 609 s each on 16 vCPUs (AMD EPYC, Intel Xeon).", "r²SCAN+rVV10 single points of a cluster lifted off its slab, with the search for lower states, in the DFT code, 2 runs (3 atoms): 250 to 1,996 s each on 8 vCPUs (AMD EPYC, Intel Xeon)."]}